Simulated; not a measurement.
{"formula": "MgNbNi6", "space_group": "P4/mmm", "property": "magnetic ground state among collinear orders", "method": {"name": "r²SCAN", "program": "dft", "known_error": "On metals of V to Ni other than oxides and halides in our tests, it told rightly whether a magnet has a net moment or is an antiferromagnet in 82 of 96, made strong magnets' net moments 14% too large on average, and gave moments to 13 of 22 that have no magnetic order. Its competing phases and elements may have used any of our builds. Put on one zero, their energies agreed within 0.13 meV per atom in nine of ten, but about one magnetic run in fifty ended in another state."}, "notes": ["The moments are spins alone, and a site's is that within a sphere whose radius is about 0.4 of its atom's shortest bond.", "A label such as Ni1 counts that element's sites, in the structure's order.", "Moments that are too large can reverse the polarisation's sign, as they do in iron.", "In our tests r²SCAN made most magnetic metals' net moments too large, a few by over half. A weak moment can be several times too large, and even a large one may not be real."], "caution": "Some of these results are doubtful; see the notes after them.", "structure": {"cell": {"a": 3.636, "c": 7.159}, "sites": [["Mg", "1a", 0, 0, 0], ["Nb", "1b", 0, 0, 0.5], ["Ni", "1c", 0.5, 0.5, 0], ["Ni", "1d", 0.5, 0.5, 0.5], ["Ni", "4i", 0, 0.5, 0.2518]], "relaxed_in": "r²SCAN", "starting_structure": "a guess, made by putting other elements into a known structure and scaling its cell"}, "values": {"magnetic_order": "ferromagnetic", "kind_of_order_is_decided_in_this_method": true, "net_moment_μB_per_formula_unit": 0.49, "magnetisation_T": 0.06, "site_moments_μB": {"Nb": -0.05, "Ni1": 0.29, "Ni3": 0.09}, "spin_polarisation_at_fermi_level_percent": -81, "list_of_orders": [{"order": "parallel spins", "energy_meV_per_magnetic_atom": 0}, {"order": "spins opposed in none of the Ni1–Ni1 pairs at 3.64 Å and all at 7.16 Å", "energy_meV_per_magnetic_atom": 7.1}, {"order": "spins opposed in half of the Ni1–Ni1 pairs at 3.64 Å and none at 7.16 Å (0.2 μB on Ni)", "energy_meV_per_magnetic_atom": 13.7}, {"order": "spins opposed in half of the Ni1–Ni1 pairs at 3.64 Å and all at 7.16 Å (0.2 μB on Ni)", "energy_meV_per_magnetic_atom": 16.8}]}, "ground_state": {"method": "r²SCAN", "program": "dft", "energy_above_hull_meV_per_atom": 6}, "notes_on_the_results": {"notes": ["By their coarse meshes of k-points, the list's energies can be several meV off.", "The polarisation is averaged over about 0.1 eV, and is negative since it favours the minority spin.", "DFT often gives a metal weak moments that the real one lacks, so this one's may not be real.", "This is the lowest state found from eight collinear starts. The list's distances and energies, per magnetic atom, are from rougher runs with fewer k-points, on the structure relaxed from parallel spins. With the full k-points, and relaxed only where that promised a gain, the best other state lies 7.3 meV per magnetic atom higher. The list leaves out the state without moments, which lies at +18.8. The atoms that count as magnetic here are 1/6 of the Ni."]}}